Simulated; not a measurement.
{"series": "Local modes of an atom on a site of Si in silicon", "what_changes": "the atom, with its charge", "about": "These values are gathered from the members' own records, and the series may have further members that aren't given here. A pair of members is compared in the methods that have both. The methods disagree on it if two put it in opposite orders, each by more than any stated margin, and it's otherwise too close to tell if one is within that margin. Signs are counted likewise. A percentage is null where the mean size is within the margin. Agreement between methods doesn't show that they're right.", "quantities": [{"quantity": "the harmonic wavenumber of the highest local vibrational mode of the defect's light atoms and their neighbours, in cm⁻¹", "methods_and_checks": ["Plane-wave PAW DFT in VASP, by finite displacements, in cells of 64 to 224 sites. Each method relaxes the defect itself, on one fixed lattice. A mode counts as local only outside the host's phonon bands, so a defect with none may still vibrate faster than one whose mode lies in a gap between them. Another method's value is for the mode that is highest in r²SCAN, though it may not be that method's own highest. It's r²SCAN's value times their ratio, which may be from a smaller cell or fewer k-points. A small v is a vacancy. For modes of heavier atoms, r²SCAN passed a check against 45 measured lines in semiconductors, with none in an oxide. It found no mode for one. Its harmonic values of the rest were 2.0% off on average and 9% at worst, and its changes between defects in one host were 8% off, with the right sign in 269 of the 270 that were over 3%. HSE06 was about 2% off, and PBEsol and RPBE 3 to 4% too low."], "members": [{"member": "Be_Si(-1)", "note": "In r²SCAN it lies 14% above the host's phonon bands. The light atom with the largest share is Be (78%), which is nearest to Si at 2.20 Å and Si at 2.22 Å. A small gap between its levels may soften it.", "r²SCAN": 589.0, "HSE06": 600.0, "PBEsol": 593.0, "RPBE": 600.0}, {"member": "Be_Si(-2)", "note": "In r²SCAN it lies 13% above the host's phonon bands. The light atom with the largest share is Be (78%), which is nearest to Si at 2.21 Å and Si at 2.21 Å.", "r²SCAN": 589.0, "HSE06": 597.0, "PBEsol": 596.0, "RPBE": 600.0}, {"member": "B_Si(-1)", "note": "In r²SCAN it lies 18% above the host's phonon bands. The light atom with the largest share is B (79%), which is nearest to Si at 2.08 Å and Si at 2.08 Å.", "r²SCAN": 613.0, "HSE06": 628.0, "PBEsol": 621.0, "RPBE": 623.0}, {"member": "C_Si(0)", "note": "In r²SCAN it lies 15% above the host's phonon bands. The light atom with the largest share is C (80%), which is nearest to Si at 2.02 Å and Si at 2.02 Å.", "r²SCAN": 595.0, "HSE06": 619.0, "PBEsol": 607.0, "RPBE": 592.0}, {"member": "N_Si(+1)", "note": "In r²SCAN no such mode was found."}, {"member": "N_Si(-1)", "note": "In r²SCAN it lies 32% above the host's phonon bands. The light atom with the largest share is N (78%), which is nearest to Si at 1.83 Å and Si at 1.83 Å.", "r²SCAN": 683.0, "HSE06": 707.0, "PBEsol": 680.0, "RPBE": 668.0}, {"member": "N_Si(0)", "note": "In r²SCAN it lies 26% above the host's phonon bands. The light atom with the largest share is N (78%), which is nearest to Si at 1.84 Å and Si at 1.85 Å.", "r²SCAN": 656.0, "HSE06": 680.0, "PBEsol": 641.0, "RPBE": 632.0}, {"member": "O_Si(+1)", "note": "In r²SCAN it lies 54% above the host's phonon bands. The light atom with the largest share is O (77%), which is nearest to Si at 1.71 Å and Si at 1.71 Å.", "r²SCAN": 798.0, "HSE06": 802.0, "PBEsol": 766.0, "RPBE": 732.0}, {"member": "O_Si(-1)", "note": "In r²SCAN it lies 72% above the host's phonon bands. The light atom with the largest share is O (78%), which is nearest to Si at 1.68 Å and Si at 1.68 Å.", "r²SCAN": 893.0, "HSE06": 906.0, "PBEsol": 865.0, "RPBE": 843.0}, {"member": "O_Si(0)", "note": "In r²SCAN it lies 64% above the host's phonon bands. The light atom with the largest share is O (78%), which is nearest to Si at 1.69 Å and Si at 1.69 Å.", "r²SCAN": 850.0, "HSE06": 853.0, "PBEsol": 812.0, "RPBE": 789.0}, {"member": "Mg_Si(+1)", "note": "In r²SCAN no such mode was found."}, {"member": "Mg_Si(-1)", "note": "In r²SCAN no such mode was found. A small gap between its levels may soften it."}, {"member": "Mg_Si(-2)", "note": "In r²SCAN no such mode was found."}, {"member": "Mg_Si(0)", "note": "In r²SCAN no such mode was found."}, {"member": "Al_Si(-1)", "note": "In r²SCAN no such mode was found."}, {"member": "S_Si(+1)", "note": "In r²SCAN no such mode was found."}, {"member": "S_Si(+2)", "note": "In r²SCAN no such mode was found."}, {"member": "S_Si(0)", "note": "In r²SCAN no such mode was found."}], "agreement": {"margin": 10.0, "all methods": {"on_each_member's_sign": {"agree": 9, "disagree": 0}, "on_each_pair's_order": {"agree": 31, "disagree": 0, "too_close_to_tell": 5}}, "HSE06 against r²SCAN": {"on_each_member's_sign": {"agree": 9, "disagree": 0}, "on_each_pair's_order": {"agree": 32, "disagree": 0, "too_close_to_tell": 4}, "mean_difference": 14.0, "mean_absolute_difference_as_percent_of_the_mean_size": 2.0, "mean_absolute_difference_in_changes_between_members_as_percent_of_their_mean_size": 7.3}, "PBEsol against r²SCAN": {"on_each_member's_sign": {"agree": 9, "disagree": 0}, "on_each_pair's_order": {"agree": 33, "disagree": 0, "too_close_to_tell": 3}, "mean_difference": -9.44, "mean_absolute_difference_as_percent_of_the_mean_size": 2.3, "mean_absolute_difference_in_changes_between_members_as_percent_of_their_mean_size": 16.5}, "RPBE against r²SCAN": {"on_each_member's_sign": {"agree": 9, "disagree": 0}, "on_each_pair's_order": {"agree": 32, "disagree": 0, "too_close_to_tell": 4}, "mean_difference": -20.8, "mean_absolute_difference_as_percent_of_the_mean_size": 4.0, "mean_absolute_difference_in_changes_between_members_as_percent_of_their_mean_size": 26.9}}}]}